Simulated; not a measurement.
{"film": "amorphous Ga–Zn oxide (Ga:Zn = 5:1)", "defect": "one added Cl", "series": "Added Cl atoms in amorphous Ga–Zn oxide (Ga:Zn = 5:1), from site to site", "method": "Plane-wave PAW DFT in our DFT code, at the one k-point (¼, ¼, ¼) and at the film's own fixed lattice. r²SCAN found the structures, with the middle of a smooth cutoff at 330 eV in the searches and then at 540 eV. HSE06, DD-PBE0 and HISS are single points at those structures, at 510 eV. DD-PBE0 has 1/ε∞ = 0.309 of exact exchange, by the film's calculated ε∞, and HISS is a double range-separated hybrid. An even number of electrons was relaxed without spin, and then tested for a lower magnetic state in r²SCAN, but not in the hybrids. \"HSE06, relaxed\" is no single point, but has each structure converged again in HSE06. At each charge DFT relaxed starting structures about the site. Where a first round of those gave a form of the wanted sort, with an even number of electrons, a learned potential proposed more. The lowest form of that sort was taken, which needn't be the lowest in the cell. Where hops were searched, it then settled, step by step, into any lower minimum that it reaches with its charge kept, either over less than 0.2 eV or, if that minimum is no hop away, by a way no higher than its lowest hop. The film wasn't annealed about it. Only the ion Cl⁻ was searched, between the film's atoms or in the place of an O that it pushes out. The first starts lay within about 3.5 Å of the chosen O, and were followed wherever they relaxed to. A hop moves the defect by over 1.5 Å, or changes which anions are bonded to each other. It keeps its charge all the way, and in r²SCAN has a barrier back of at least 0.15 eV. Ways on which the charge leaves for a band weren't aimed at, and don't count. A move of under 2.5 Å counts only if the ion both loses a metal and gains one. Changing places with an O was hardly searched. A hop may only cross the void that it's in, and leaving that can take several times as much, so the lowest doesn't show how mobile it is. A hop's barrier is r²SCAN's highest saddle over the start, with no zero-point energy or correction for images. Where it has several, those within 0.1 eV of that one were tested too, and some lower ones, as where its prefactor is large. Its rate adds the waiting time over any of them that lengthens the wait by a quarter or more in some method. An untested one may still be the slowest. A rate is along that one way, and counts no time in any minimum but the start. A hop's end may fall further. A single hop may be undone, so these aren't the activation energies of diffusion. Climbing-image nudged elastic bands (NEBs) ran towards the likeliest neighbouring minima. A saddle was sought at each hump, and any that converged was relaxed down both sides, until saddles, or NEBs with no hump, joined the two ends, or a few rounds had run. The lowest hops found are given, with each sort of end in turn. Rates are from harmonic transition-state theory with quantum modes and no thermal expansion, times Skodje and Truhlar's tunnelling factor for a parabolic barrier. A prefactor is one saddle's rate divided by exp(−barrier/kT), so it includes the zero-point energy, which the barrier leaves out. Every method's rate has r²SCAN's prefactor, in which any other mode within 15 cm⁻¹ of zero counts as 15. The modes are the whole cell's, at the lower cutoff. Structures and charges are r²SCAN's. A way that was still unjoined after a few rounds of NEBs was dropped, unless those put it under every joined hop, in which case more were run. In, Ga and Zn count as bonded to O, F or N within 2.65, 2.35 and 2.5 Å, and to Cl within 0.35 more. Two anions are bonded within 2.1 Å, or 2.3 with Cl. A metal's count of O leaves out an added O₂. Its bond to O is broken or made if it passes that length by 0.15 Å on both sides.", "film's_making": "The film is modelled by 8 cubic, periodic and stoichiometric cells of 174 atoms, with no surface and no hydrogen of their own. A learned potential cooled each from a melt, at 10 K/ps from 1,900 to 700 K, at no pressure. r²SCAN relaxed the cells to zero pressure, though a cube keeps a shear stress of about 1 GPa, and aged them: it put a vacancy (neutral, and +2) or a proton at each O, or a hydride beside each metal atom, relaxed, undid that and relaxed again, and kept any form that was over 0.04 eV lower with no O–O or metal–metal bond. A wider search can still find lower ones. A sputtered or ALD film isn't made so, and its structure may differ.", "known_errors": "At 14 sites of seven such defects in two compositions, r²SCAN's search was repeated with about twice the starts and paths. Two, of F and Cl in an O's place, found lower starts and hadn't ended. Of the others' 14 lowest barriers, eight stayed within 0.05 eV, and six fell, by 3 to 23%, so a lower hop is often missed. Converged again in cells four times as large, in r²SCAN at the lower cutoff, 13 barriers moved by 0.06 eV (root mean square; 4% of their mean), and one of them by about 20%. Another, which moves 26 atoms, didn't converge there. At the same structures, 94 r²SCAN barriers, none of them O₂'s, differed in VASP by 0.05 eV (root mean square; 4% of their mean), and the oxide ion's by 9%. Against the RPA at the same structures, 131 barriers of F, Cl, N₂ and the oxide ion differed by 8% in r²SCAN, 4% in HSE06, 5% in DD-PBE0 and 14% in HISS (root mean squares, over their mean of 1.3 eV). These defects' prefactors weren't tested, and nor was the harmonic approximation.", "lab_check": "We know of no measured barrier or rate that is surely this defect's, so these values are unchecked.", "cell": {"atoms": "Ga60 Zn12 O102", "side_Å": 12.83, "film's_density_g/cm³": 5.2}, "site": "cell 3, site 162, an O that was chosen at random, apart from its cell's others", "charges": [{"charge": "−1", "start": {"it_is": "a chloride ion", "its_anions": [{"atom": "Cl", "its_metals_(and_how_many_O_each_has)": "Ga at 2.26 Å (4 O)", "Bader_charge_e": -0.66}]}, "search": "21 relaxations at neighbouring places, 32 NEBs and 14 saddles, some of which may be the same", "hops": [{"hop": "Cl moves to another place", "its_move_Å": 1.64, "its_metals": {"kept": "none", "lost": "Ga", "gained": "GaZn2"}, "saddles_on_the_way": 3, "film's_change": {"furthest_move": "O by 1.90 Å", "move_over_0.5_Å": "8 O and 1 Cl", "bonds_broken": "1 Ga–O and 2 Zn–O", "bonds_made": "2 Ga–O and 1 Zn–O"}, "saddle": {"its_unstable_mode_moves_most": "Cl", "its_anions": [{"atom": "Cl", "its_metals_(and_how_many_O_each_has)": "Ga at 2.41 Å (4 O), Zn at 2.46 Å (4 O)", "Bader_charge_e": -0.68}], "atoms_within_3.5_Å_of_the_moving_Cl_xyz": "Cl 0.00 0.00 0.00; Ga -0.81 -2.27 0.00; Zn -1.95 0.43 -1.43; O 2.45 0.64 0.79; O -2.24 -1.40 -0.76; O -0.62 1.64 -2.39; O 0.86 -2.94 0.09; Zn 2.12 -0.81 -2.17; Ga 1.63 0.91 2.52; O -2.28 0.31 2.26; Ga -1.11 -1.06 2.85; O 0.59 -0.49 3.21; O -1.26 -2.55 1.86; O -2.48 2.19 -0.83; O 0.53 -0.72 -3.36", "imaginary_wavenumber_cm⁻¹": 75}, "end": {"it_is": "a chloride ion", "its_anions": [{"atom": "Cl", "its_metals_(and_how_many_O_each_has)": "Ga at 2.31 Å (4 O), Zn at 2.39 Å (4 O), Zn at 2.73 Å (4 O)", "Bader_charge_e": -0.64}]}, "end_over_the_start_eV": {"r²SCAN": 1.78, "HSE06": 1.79, "DD-PBE0": 1.83, "HISS": 1.98, "HSE06, relaxed": 1.79}, "barrier_eV": {"r²SCAN": 1.95, "HSE06": 1.96, "DD-PBE0": 1.99, "HISS": 2.11, "HSE06, relaxed": 1.97}, "barrier's_range_across_methods": {"eV": 0.16, "percent_of_their_mean": 8}, "zero-point_change_eV": -0.04, "rates": {"100 °C": {"prefactor_THz": 48.0, "log10_of_the_rate_per_second": {"r²SCAN": -12.7, "HSE06": -12.7, "DD-PBE0": -13.1, "HISS": -14.8, "HSE06, relaxed": -12.9}, "range_in_decades": 2.1}, "250 °C": {"prefactor_THz": 44.0, "log10_of_the_rate_per_second": {"r²SCAN": -5.2, "HSE06": -5.2, "DD-PBE0": -5.5, "HISS": -6.7, "HSE06, relaxed": -5.3}, "range_in_decades": 1.5}, "400 °C": {"prefactor_THz": 43.0, "log10_of_the_rate_per_second": {"r²SCAN": -1.0, "HSE06": -1.0, "DD-PBE0": -1.2, "HISS": -2.2, "HSE06, relaxed": -1.1}, "range_in_decades": 1.2}}}, {"hop": "Cl moves to another place", "its_move_Å": 2.96, "its_metals": {"kept": "none", "lost": "Ga", "gained": "Ga2"}, "saddles_on_the_way": 1, "film's_change": {"furthest_move": "Cl by 2.96 Å", "move_over_0.5_Å": "1 Cl, 4 O and 3 Ga", "bonds_broken": "2 Ga–O", "bonds_made": "3 Ga–O and 1 Zn–O"}, "saddle": {"its_unstable_mode_moves_most": "Cl", "its_anions": [{"atom": "Cl", "its_metals_(and_how_many_O_each_has)": "Ga at 2.59 Å (4 O), Ga at 2.66 Å (4 O)", "Bader_charge_e": -0.71}], "atoms_within_3.5_Å_of_the_moving_Cl_xyz": "Cl 0.00 0.00 0.00; Ga -1.07 -1.39 -1.90; Ga -2.06 -0.19 1.68; Ga 2.02 -1.46 -1.13; O 0.69 -1.19 -2.39; O -0.76 0.65 2.68; Ga 0.40 1.98 2.04; O 1.88 0.89 2.19; O -2.49 -1.59 0.65; O -2.44 -0.17 -1.85; O 2.41 0.98 -1.69; O 3.19 -0.79 0.23; Zn 0.81 -0.53 3.31", "imaginary_wavenumber_cm⁻¹": 103}, "end": {"it_is": "a chloride ion", "its_anions": [{"atom": "Cl", "its_metals_(and_how_many_O_each_has)": "Ga at 2.41 Å (4 O), Ga at 2.54 Å (4 O)", "Bader_charge_e": -0.69}]}, "end_over_the_start_eV": {"r²SCAN": 2.07, "HSE06": 2.2, "DD-PBE0": 2.25, "HISS": 2.42, "HSE06, relaxed": 2.2}, "barrier_eV": {"r²SCAN": 2.35, "HSE06": 2.46, "DD-PBE0": 2.51, "HISS": 2.65, "HSE06, relaxed": 2.46}, "barrier's_range_across_methods": {"eV": 0.3, "percent_of_their_mean": 12}, "zero-point_change_eV": -0.03, "rates": {"100 °C": {"prefactor_THz": 47.0, "log10_of_the_rate_per_second": {"r²SCAN": -18.1, "HSE06": -19.6, "DD-PBE0": -20.2, "HISS": -22.1, "HSE06, relaxed": -19.6}, "range_in_decades": 4.0}, "250 °C": {"prefactor_THz": 45.0, "log10_of_the_rate_per_second": {"r²SCAN": -9.0, "HSE06": -10.1, "DD-PBE0": -10.5, "HISS": -11.9, "HSE06, relaxed": -10.1}, "range_in_decades": 2.9}, "400 °C": {"prefactor_THz": 44.0, "log10_of_the_rate_per_second": {"r²SCAN": -4.0, "HSE06": -4.8, "DD-PBE0": -5.1, "HISS": -6.2, "HSE06, relaxed": -4.8}, "range_in_decades": 2.2}}}], "barriers_of_the_other_hops_that_were_found,_in_r²SCAN_at_the_lower_cutoff_eV": [3.07]}], "note_on_the_runs": "A run of rough relaxations has up to four, with the time of all and the steps of the longest.", "run_times": ["rough r²SCAN relaxations of a search, in our DFT code, 6 runs (175 atoms): 116 to 2,285 s each on 4 vCPUs (AMD EPYC, Intel Xeon).", "rough r²SCAN bands, with their saddles and descents, in our DFT code, 32 runs (175 atoms): 164 to 4,091 s each on 4 vCPUs (AMD EPYC, Intel Xeon).", "r²SCAN saddle search and single point, in our DFT code, 2 runs (175 atoms): 383 to 385 s each on 8 vCPUs (Intel Xeon).", "single points in HSE06, DD-PBE0, HISS, with the search for lower states, in our DFT code, 4 runs (175 atoms): 38 to 66 s each on one H100.", "HSE06 saddle search and single point, in our DFT code, 2 runs (175 atoms): 25 to 40 s each on one H100.", "r²SCAN relaxation and single point, in our DFT code, 2 runs (175 atoms): 327 to 331 s each on 8 vCPUs (Intel Xeon).", "HSE06 relaxation and single point, in our DFT code, 2 runs (175 atoms): 24 to 27 s each on one H100.", "the whole cell's rough r²SCAN force constants, by finite differences, in our DFT code, 3 runs (175 atoms): 173 to 183 s each on one H100."]}